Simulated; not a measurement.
{"property": "binding of a point defect to a dislocation", "host": "Mo", "host_structure": "bcc", "dislocation": "1/2⟨111⟩ screw dislocation", "burgers_vector": "1/2⟨111⟩, 2.71 Å long", "line": "⟨111⟩", "defect": "Si in place of Mo", "series": ["Substitutes for Mo, and its vacancy, at the 1/2⟨111⟩ screw dislocation in Mo, by defect", "Si in place of Mo at the dislocations of Mo, by dislocation", "Substitutional Si at the 1/2⟨111⟩ screw dislocation in bcc elements, by host"], "definition": "The defect's energy in the perfect crystal less that at its best place found at the core, each over the same cell without it, so that a positive value means attraction. The defect is defined by the atoms added and removed, and may take any shape.", "cell": "A periodic cell of 693 atoms, 8.1 Å long along the line, has two straight dislocations of opposite sign. Each lies 24 Å from the nearest other, and the cell was strained to cancel its mean normal stresses across the line, which leaves shear stresses of up to 0.2 GPa. One dislocation takes the defect.", "method": "Plane-wave PAW DFT in our DFT code, at 0 K, with no vibrations or spin–orbit coupling. Every run has a cutoff of 330 eV (the middle of its fade, and below the program's default for many elements) and Gaussian smearing of 0.25 eV. PBEsol relaxed the structures, at its own lattice. The values in r²SCAN and RPBE are single points on those, scaled to each one's own volume. Each supercell's energy follows our DFT code's search for lower electronic states, magnetic ones included. The reference is a perfect supercell of 216 atoms with the same length along the line. Forces are under 0.02 eV/Å, with the atoms over 11 Å across the line from the defect held, on a 1×1×2 k-mesh that is shifted by a quarter step. Half-shifted meshes of 2×2×6 and 3×3×8 in the two cells, run from the same moments with no new search, change PBEsol's binding by +0.14 eV, which is added to each method's value. They also decide between places within 0.08 eV.", "search": "At the core the learned potential PET-MAD made 23 relaxations, from unlike sites and from random leaps. DFT relaxed 4 structures: the lowest of those and some sites picked for their strain or bonding. The perfect crystal was searched likewise, with 1 in DFT.", "known_errors": "This kind of calculation narrowly missed its check against measurements. r²SCAN gave 9 of 13 bindings within a factor of 1.5 (median error 18%), while H in Al, N in Fe, O in Ta and Ag in Al were 36 to 70% too weak. Differences between like cases had 13 of 16 signs right, but a median error of 53%, where 50% was allowed. That covers only the hosts Al, Fe, Ni, Cu, Ag, Ta and W. In a test with embedded-atom potentials, this cell bound a vacancy 0% more strongly in W and 6% more strongly in Fe than a cell over twice as wide. In 5 DFT repeats, a line at least half as long again changed the binding by 0.015 eV (3%) on average. In 11 random cases, a search twice as wide and from another seed changed none by over 0.03 eV (3%). On nine bindings in Al, Cu, Mo and W, eight of them in smaller cells, r²SCAN in VASP differed by 0.012 eV (2%) on average, and by at most 0.035 eV (9%). On 27 in Al, Nb and Ta it differed by 0.029 eV (4%) on average, and most for Fe, whose moments differed too: by 0.12 eV (14%) in Ta, and by 0.23 eV in Nb, where our DFT code found no binding. In 58 tests of r²SCAN, PBEsol and RPBE on small cells, these settings gave forces within 0.5% of those at 600 eV with the default cores.", "binding_energy_eV": {"PBEsol": 0.54, "r²SCAN": 0.56, "RPBE": 0.56}, "agreement": "All find attraction. They span 0.02 eV, or 4% of their mean size.", "by_place": {"about": "PBEsol's binding at each unlike place that it relaxed, on the relaxations' mesh, plus the finer meshes' change of the best place's binding. So the other rows can be 0.1 eV off.", "columns": ["x from the core's middle (Å)", "y", "the clean site's volume (% over the crystal's)", "nearest atoms", "binding (eV)"], "rows": [[0.0, 1.6, 3.3, "11 Mo at 2.59–3.21 Å", 0.54], [0.0, -3.1, 1.6, "12 Mo at 2.59–3.10 Å", 0.35], [0.0, 10.4, -0.2, "14 Mo at 2.66–3.20 Å", 0.15], [-12.9, -11.8, 0.1, "14 Mo at 2.71–3.11 Å", 0.06, "between the dislocations"]]}, "structures_in_PBEsol": {"about": "Of the main states. Atoms are given in Å from the guest, with z along the line, and at the core y normal to {110}. The crystal's nearest neighbours are 2.71 Å apart. A Löwdin charge depends on its basis, and suits only a comparison of the two places.", "clean_core": {"atoms_unlike_the_crystal's_by_common_neighbour_analysis_in_2.71_ang_of_line": {"other": 3}}, "at_the_core": {"ang_from_the_core's_middle": 1.6, "clean_site's_Voronoi_volume_percent_over_the_crystal's": 3.3, "nearest_atoms": "11 Mo at 2.59–3.21 Å", "ang_off_its_site": 0.06, "host_atoms_that_moved_over_0.3_bonds": 0, "Lowdin_charge_e": -0.36, "moment_added_to_the_cell_muB": 0.0, "atoms": ["Si 0.00 0.00 0.00", "Mo -2.56 -0.07 -0.41", "Mo 2.56 -0.07 0.38", "Mo -1.28 2.13 1.06", "Mo 1.29 2.13 -1.07", "Mo -0.03 -0.06 2.72", "Mo 0.03 -0.06 -2.72", "Mo 1.28 -2.26 0.88", "Mo -1.28 -2.26 -0.91", "Mo 1.26 2.13 1.62", "Mo -1.26 2.13 -1.64", "Mo -1.33 -2.31 1.79", "Mo 1.34 -2.32 -1.82", "Mo -2.63 -0.09 2.32", "Mo 2.64 -0.09 -2.35", "Mo 2.60 -0.09 3.10", "Mo -2.59 -0.09 -3.13"]}, "in_the_perfect_crystal": {"nearest_atoms": "14 Mo at 2.71–3.10 Å", "ang_off_its_site": 0.0, "host_atoms_that_moved_over_0.3_bonds": 0, "Lowdin_charge_e": -0.34, "moment_added_to_the_cell_muB": 0.0, "atoms": ["Si 0.00 0.00 0.00", "Mo -2.56 0.00 -0.91", "Mo -1.28 -2.21 0.91", "Mo 2.56 0.00 0.91", "Mo 1.28 -2.21 -0.91", "Mo 1.28 2.22 -0.91", "Mo -1.28 2.22 0.91", "Mo 0.00 0.00 -2.72", "Mo 0.00 0.00 2.72", "Mo -1.26 -2.18 -1.79", "Mo 1.26 -2.18 1.79", "Mo -1.26 2.19 -1.79", "Mo 1.26 2.19 1.79", "Mo 2.53 0.00 -1.79", "Mo -2.53 0.00 1.79"]}}, "run_times": ["PBEsol relaxation of the host alone in the dipole's cell, with a search for lower electronic states, in our DFT code (693 atoms): 229 s on one H100.", "a search of a defect's sites and shapes, with the learned potential PET-MAD, 2 runs (216 to 693 atoms): 73 to 104 s each on 16 vCPUs (AMD EPYC).", "PBEsol relaxation of the defect in the dipole's cell, with a search for lower electronic states, in our DFT code, 2 runs (693 atoms): 205 to 207 s each on one H100.", "PBEsol relaxation of the defect in the dipole's cell, with a search for lower electronic states, in our DFT code, 2 runs (693 atoms): 207 to 211 s each on one H200.", "PBEsol single point of the host alone in the dipole's cell, on a finer mesh, in our DFT code (693 atoms): 78 s on one H200.", "PBEsol single point of the defect in the dipole's cell, on a finer mesh, in our DFT code (693 atoms): 80 s on one H200.", "r²SCAN single point of the defect in the dipole's cell, with a search for lower electronic states, in our DFT code (693 atoms): 338 s on one H200.", "r²SCAN single point of the host alone in the dipole's cell, with a search for lower electronic states, in our DFT code (693 atoms): 332 s on one H200.", "RPBE single point of the defect in the dipole's cell, with a search for lower electronic states, in our DFT code (693 atoms): 182 s on one H200.", "RPBE single point of the host alone in the dipole's cell, with a search for lower electronic states, in our DFT code (693 atoms): 180 s on one H200.", "PBEsol relaxation of the host alone in the perfect supercell, with a search for lower electronic states, in our DFT code (216 atoms): 694 s on 16 vCPUs (AMD EPYC).", "PBEsol relaxation of the defect in the perfect supercell, with a search for lower electronic states, in our DFT code (216 atoms): 746 s on 16 vCPUs (AMD EPYC).", "PBEsol single point of the host alone in the perfect supercell, on a finer mesh, in our DFT code (216 atoms): 24 s on one H100.", "PBEsol single point of the defect in the perfect supercell, on a finer mesh, in our DFT code (216 atoms): 26 s on one H200.", "r²SCAN single point of the defect in the perfect supercell, with a search for lower electronic states, in our DFT code (216 atoms): 1,236 s on 16 vCPUs (AMD EPYC).", "r²SCAN single point of the host alone in the perfect supercell, with a search for lower electronic states, in our DFT code (216 atoms): 1,395 s on 16 vCPUs (AMD EPYC).", "RPBE single point of the defect in the perfect supercell, with a search for lower electronic states, in our DFT code (216 atoms): 693 s on 16 vCPUs (AMD EPYC).", "RPBE single point of the host alone in the perfect supercell, with a search for lower electronic states, in our DFT code (216 atoms): 748 s on 16 vCPUs (AMD EPYC)."]}